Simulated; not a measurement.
{"series": "Reactions of ReF6 in the gas: exchange at Re–F", "what_changes": "the other molecule", "about": "These values are gathered from the members' own records, and the series may have further members that aren't given here. A pair of members is compared in the methods that have both. The methods disagree on it if two put it in opposite orders, each by more than any stated margin, and it's otherwise too close to tell if one is within that margin. Signs are counted likewise. A percentage is null where the mean size is within the margin. Agreement between methods doesn't show that they're right.", "quantities": [{"quantity": "the reaction's enthalpy at 298 K, in kJ/mol", "methods_and_checks": ["Single points in def2-TZVPD in PySCF, on ωB97X-D3(BJ) structures (or in a few cases ωB97X-V's) that the learned potential OrbMol-v2 proposed, with harmonic thermal terms. Each is one reaction of free molecules in the gas, which was listed by rule, and the pair may react faster in another way. Against measurements on small molecules, ωB97M-V missed three of our five marks. Its reaction enthalpies are off by 7 kJ/mol on average (8%) in 27 cases with no transition metal, which passed, and by 20 (24%) in 14 with one, which missed. Its 16 rates of abstraction are off threefold on average, which passed. Its 12 other rates are off twentyfold, and their changes between like cases by 106%, which missed. The worst are its only two of transition metals: Ti(NMe2)4 with NH3 is ten million times too slow, for no known reason, and Fe(CO)4 with H2, which changes spin, 20,000 times too fast. Its 20 activation energies are off by 7 kJ/mol (42%), which missed. In that order CCSD(T), which lacks that Ti case, is off by 6%, 16%, elevenfold, eightfold and 21%. Four more cases have no calculated rate. Nearly all the rates are of silanes and germanes, and none is of Mo, W, Ru, Rh or Ir, nor of an exchange between centres, a silylation, an addition to an oxo or a transfer of O."], "members": [{"member": "ReF6 + (CH3)2NNH2 → Re(CH3N(CH3)NH)F5 + HF", "note": "Its own record has doubts.", "ωB97M-V": -101.7, "PW6B95-D3(BJ)": -105.6, "PBE0-D3(BJ)": -99.8, "r²SCAN-D4": -86.2}, {"member": "ReF6 + (CH3)3CNH2 → Re((CH3)3CNH)F5 + HF", "note": "Its own record has doubts.", "ωB97M-V": -54.2, "PW6B95-D3(BJ)": -61.9, "PBE0-D3(BJ)": -60.2, "r²SCAN-D4": -46.3}, {"member": "ReF6 + Al(C2H5)3 → Re(C2H5)F5 + Al(C2H5)2F", "note": "Its own record has doubts.", "ωB97M-V": -132.2, "PW6B95-D3(BJ)": -134.8, "PBE0-D3(BJ)": -126.4, "r²SCAN-D4": -120.6}, {"member": "ReF6 + Al(CH3)2Cl → ReClF5 + Al(CH3)2F", "note": "Its own record has doubts.", "ωB97M-V": -11.1, "PW6B95-D3(BJ)": -19.7, "PBE0-D3(BJ)": -15.4, "r²SCAN-D4": -15.4}, {"member": "ReF6 + Al(CH3)3 → Re(CH3)F5 + Al(CH3)2F", "note": "Its own record has doubts.", "ωB97M-V": -109.0, "PW6B95-D3(BJ)": -109.3, "PBE0-D3(BJ)": -102.6, "r²SCAN-D4": -94.8}, {"member": "ReF6 + Al(N(CH3)2)3 → Re(N(CH3)2)F5 + Al(N(CH3)2)2F", "note": "Its own record has doubts.", "ωB97M-V": -180.4, "PW6B95-D3(BJ)": -188.6, "PBE0-D3(BJ)": -184.1, "r²SCAN-D4": -180.9}, {"member": "ReF6 + AlCl3 → ReClF5 + AlCl2F", "note": "Its own record has doubts.", "ωB97M-V": -11.8, "PW6B95-D3(BJ)": -19.8, "PBE0-D3(BJ)": -16.1, "r²SCAN-D4": -16.8}, {"member": "ReF6 + AlH(CH3)2 → ReHF5 + Al(CH3)2F", "note": "Its own record has doubts.", "ωB97M-V": -113.1, "PW6B95-D3(BJ)": -110.3, "PBE0-D3(BJ)": -106.3, "r²SCAN-D4": -94.2}, {"member": "ReF6 + AlH3 → ReHF5 + AlH2F", "note": "Its own record has doubts.", "ωB97M-V": -104.9, "PW6B95-D3(BJ)": -102.0, "PBE0-D3(BJ)": -97.9, "r²SCAN-D4": -85.8}, {"member": "ReF6 + AlI3 → ReF5I + AlFI2", "note": "Its own record has doubts.", "ωB97M-V": -15.2, "PW6B95-D3(BJ)": -28.1, "PBE0-D3(BJ)": -20.8, "r²SCAN-D4": -26.3}, {"member": "ReF6 + BCl3 → ReClF5 + BCl2F", "note": "Its own record has doubts.", "ωB97M-V": -49.5, "PW6B95-D3(BJ)": -57.4, "PBE0-D3(BJ)": -53.1, "r²SCAN-D4": -53.5}, {"member": "ReF6 + BH3 → ReHF5 + BH2F", "note": "Its own record has doubts.", "ωB97M-V": -66.7, "PW6B95-D3(BJ)": -67.4, "PBE0-D3(BJ)": -64.1, "r²SCAN-D4": -46.9}, {"member": "ReF6 + CH3CH(CH3)OH → Re(CH3CH(CH3)O)F5 + HF", "note": "Its own record has doubts.", "ωB97M-V": -56.0, "PW6B95-D3(BJ)": -63.1, "PBE0-D3(BJ)": -59.6, "r²SCAN-D4": -50.8}, {"member": "ReF6 + CH3OH → Re(CH3O)F5 + HF", "note": "Its own record has doubts.", "ωB97M-V": -45.5, "PW6B95-D3(BJ)": -51.3, "PBE0-D3(BJ)": -48.5, "r²SCAN-D4": -41.8}, {"member": "ReF6 + H2O2 → Re(OOH)F5 + HF", "note": "Its own record has doubts.", "ωB97M-V": -18.2, "PW6B95-D3(BJ)": -27.2, "PBE0-D3(BJ)": -29.2, "r²SCAN-D4": -36.0}, {"member": "ReF6 + HCOOH → Re(HCOO)F5 + HF", "note": "Its own record has doubts.", "ωB97M-V": 24.1, "PW6B95-D3(BJ)": 21.5, "PBE0-D3(BJ)": 26.1, "r²SCAN-D4": 24.6}, {"member": "ReF6 + HCl → ReClF5 + HF", "note": "Its own record has doubts.", "ωB97M-V": 13.6, "PW6B95-D3(BJ)": 4.2, "PBE0-D3(BJ)": 3.0, "r²SCAN-D4": 9.9}, {"member": "ReF6 + HI → ReF5I + HF", "note": "Its own record has doubts.", "ωB97M-V": 21.6, "PW6B95-D3(BJ)": 2.2, "PBE0-D3(BJ)": 2.3, "r²SCAN-D4": 11.7}, {"member": "ReF6 + HN(CH3)2 → Re(N(CH3)2)F5 + HF", "note": "Its own record has doubts.", "ωB97M-V": -77.7, "PW6B95-D3(BJ)": -85.2, "PBE0-D3(BJ)": -84.2, "r²SCAN-D4": -74.7}, {"member": "ReF6 + N2H4 → Re(NH2NH)F5 + HF", "note": "Its own record has doubts.", "ωB97M-V": -91.5, "PW6B95-D3(BJ)": -95.6, "PBE0-D3(BJ)": -96.4, "r²SCAN-D4": -79.3}, {"member": "ReF6 + Si2Cl6 → Re(SiCl3)F5 + SiCl3F", "note": "Its own record has doubts.", "ωB97M-V": -89.4, "PW6B95-D3(BJ)": -80.0, "PBE0-D3(BJ)": -62.9, "r²SCAN-D4": -60.6}, {"member": "ReF6 + Si2H6 → Re(SiH3)F5 + SiH3F", "note": "Its own record has doubts.", "ωB97M-V": -86.1, "PW6B95-D3(BJ)": -77.9, "PBE0-D3(BJ)": -60.0, "r²SCAN-D4": -46.3}, {"member": "ReF6 + Si2H6 → ReHF5 + SiH3SiH2F", "note": "Its own record has doubts.", "ωB97M-V": -34.3, "PW6B95-D3(BJ)": -30.3, "PBE0-D3(BJ)": -25.6, "r²SCAN-D4": -11.8}, {"member": "ReF6 + SiCl4 → ReClF5 + SiCl3F", "note": "Its own record has doubts.", "ωB97M-V": -39.8, "PW6B95-D3(BJ)": -47.1, "PBE0-D3(BJ)": -42.2, "r²SCAN-D4": -46.3}, {"member": "ReF6 + SiH(CH3)3 → ReHF5 + SiF(CH3)3", "note": "Its own record has doubts.", "ωB97M-V": -73.0, "PW6B95-D3(BJ)": -67.9, "PBE0-D3(BJ)": -63.7, "r²SCAN-D4": -52.1}, {"member": "ReF6 + SiH2Cl2 → ReClF5 + SiH2ClF", "note": "Its own record has doubts.", "ωB97M-V": -32.4, "PW6B95-D3(BJ)": -40.2, "PBE0-D3(BJ)": -35.1, "r²SCAN-D4": -37.4}, {"member": "ReF6 + SiH2Cl2 → ReHF5 + SiHCl2F", "note": "Its own record has doubts.", "ωB97M-V": -62.2, "PW6B95-D3(BJ)": -57.0, "PBE0-D3(BJ)": -53.0, "r²SCAN-D4": -42.4}, {"member": "ReF6 + SiH2I2 → ReF5I + SiH2FI", "note": "Its own record has doubts.", "ωB97M-V": -36.3, "PW6B95-D3(BJ)": -49.9, "PBE0-D3(BJ)": -40.9, "r²SCAN-D4": -46.1}, {"member": "ReF6 + SiH3N(CH3)2 → Re(N(CH3)2)F5 + SiH3F", "note": "Its own record has doubts.", "ωB97M-V": -155.5, "PW6B95-D3(BJ)": -164.3, "PBE0-D3(BJ)": -156.8, "r²SCAN-D4": -155.9}, {"member": "ReF6 + SiH4 → Re(SiH3)F5 + HF", "note": "Its own record has doubts.", "ωB97M-V": 45.0, "PW6B95-D3(BJ)": 45.9, "PBE0-D3(BJ)": 48.4, "r²SCAN-D4": 78.1}, {"member": "ReF6 + SiHCl3 → Re(SiCl3)F5 + HF", "note": "Its own record has doubts.", "ωB97M-V": 59.1, "PW6B95-D3(BJ)": 58.4, "PBE0-D3(BJ)": 61.3, "r²SCAN-D4": 84.9}, {"member": "ReF6 + TiCl4 → ReClF5 + TiCl3F", "note": "Its own record has doubts.", "ωB97M-V": -15.5, "PW6B95-D3(BJ)": -17.3, "PBE0-D3(BJ)": -17.5, "r²SCAN-D4": -17.9}, {"member": "ReF6 + Zn(C2H5)2 → Re(C2H5)F5 + Zn(C2H5)F", "note": "Its own record has doubts.", "ωB97M-V": -46.0, "PW6B95-D3(BJ)": -48.8, "PBE0-D3(BJ)": -42.5, "r²SCAN-D4": -34.6}], "agreement": {"margin": 4.0, "all methods": {"on_each_member's_sign": {"agree": 31, "disagree": 0, "too_close_to_tell": 2}, "on_each_pair's_order": {"agree": 459, "disagree": 19, "too_close_to_tell": 50}}, "PW6B95-D3(BJ) against ωB97M-V": {"on_each_member's_sign": {"agree": 32, "disagree": 0, "too_close_to_tell": 1}, "on_each_pair's_order": {"agree": 495, "disagree": 4, "too_close_to_tell": 29}, "mean_difference": -3.94, "mean_absolute_difference_as_percent_of_the_mean_size": 10.0, "mean_absolute_difference_in_changes_between_members_as_percent_of_their_mean_size": 11.7}, "PBE0-D3(BJ) against ωB97M-V": {"on_each_member's_sign": {"agree": 31, "disagree": 0, "too_close_to_tell": 2}, "on_each_pair's_order": {"agree": 485, "disagree": 5, "too_close_to_tell": 38}, "mean_difference": 0.667, "mean_absolute_difference_as_percent_of_the_mean_size": 10.7, "mean_absolute_difference_in_changes_between_members_as_percent_of_their_mean_size": 15.4}, "r²SCAN-D4 against ωB97M-V": {"on_each_member's_sign": {"agree": 33, "disagree": 0}, "on_each_pair's_order": {"agree": 468, "disagree": 17, "too_close_to_tell": 43}, "mean_difference": 7.68, "mean_absolute_difference_as_percent_of_the_mean_size": 20.0, "mean_absolute_difference_in_changes_between_members_as_percent_of_their_mean_size": 26.0}}}, {"quantity": "the enthalpy of the fastest path's highest saddle over the free reactants at 298 K, in kJ/mol", "methods_and_checks": ["Single points in def2-TZVPD in PySCF, on ωB97X-D3(BJ) structures (or in a few cases ωB97X-V's) that the learned potential OrbMol-v2 proposed, with harmonic thermal terms. Each is one reaction of free molecules in the gas, which was listed by rule, and the pair may react faster in another way. Against measurements on small molecules, ωB97M-V missed three of our five marks. Its reaction enthalpies are off by 7 kJ/mol on average (8%) in 27 cases with no transition metal, which passed, and by 20 (24%) in 14 with one, which missed. Its 16 rates of abstraction are off threefold on average, which passed. Its 12 other rates are off twentyfold, and their changes between like cases by 106%, which missed. The worst are its only two of transition metals: Ti(NMe2)4 with NH3 is ten million times too slow, for no known reason, and Fe(CO)4 with H2, which changes spin, 20,000 times too fast. Its 20 activation energies are off by 7 kJ/mol (42%), which missed. In that order CCSD(T), which lacks that Ti case, is off by 6%, 16%, elevenfold, eightfold and 21%. Four more cases have no calculated rate. Nearly all the rates are of silanes and germanes, and none is of Mo, W, Ru, Rh or Ir, nor of an exchange between centres, a silylation, an addition to an oxo or a transfer of O."], "members": [{"member": "ReF6 + (CH3)2NNH2 → Re(CH3N(CH3)NH)F5 + HF", "note": "Its own record has doubts.", "ωB97M-V": -24.4, "PW6B95-D3(BJ)": -30.9, "PBE0-D3(BJ)": -24.6, "r²SCAN-D4": -29.3}, {"member": "ReF6 + (CH3)3CNH2 → Re((CH3)3CNH)F5 + HF", "note": "Its own record has doubts.", "ωB97M-V": 46.0, "PW6B95-D3(BJ)": 42.8, "PBE0-D3(BJ)": 40.8, "r²SCAN-D4": 35.8}, {"member": "ReF6 + Al(C2H5)3 → Re(C2H5)F5 + Al(C2H5)2F", "note": "Its own record has doubts.", "ωB97M-V": 12.4, "PW6B95-D3(BJ)": -5.0, "PBE0-D3(BJ)": 5.8, "r²SCAN-D4": -16.8}, {"member": "ReF6 + Al(CH3)2Cl → ReClF5 + Al(CH3)2F", "note": "Its own record has doubts.", "ωB97M-V": -1.0, "PW6B95-D3(BJ)": -5.0, "PBE0-D3(BJ)": 2.4, "r²SCAN-D4": -9.9}, {"member": "ReF6 + Al(CH3)3 → Re(CH3)F5 + Al(CH3)2F", "note": "Its own record has doubts.", "ωB97M-V": 20.1, "PW6B95-D3(BJ)": 9.9, "PBE0-D3(BJ)": 17.5, "r²SCAN-D4": 3.1}, {"member": "ReF6 + AlCl3 → ReClF5 + AlCl2F", "note": "Its own record has doubts.", "ωB97M-V": -7.9, "PW6B95-D3(BJ)": -7.4, "PBE0-D3(BJ)": -1.5, "r²SCAN-D4": -9.5}, {"member": "ReF6 + AlH(CH3)2 → ReHF5 + Al(CH3)2F", "note": "Its own record has doubts.", "ωB97M-V": -7.8, "PW6B95-D3(BJ)": -15.5, "PBE0-D3(BJ)": -10.5, "r²SCAN-D4": -23.6}, {"member": "ReF6 + AlH3 → ReHF5 + AlH2F", "note": "Its own record has doubts.", "ωB97M-V": -4.7, "PW6B95-D3(BJ)": -12.6, "PBE0-D3(BJ)": -7.7, "r²SCAN-D4": -19.3}, {"member": "ReF6 + AlI3 → ReF5I + AlFI2", "note": "Its own record has doubts.", "ωB97M-V": 3.7, "PW6B95-D3(BJ)": -0.9, "PBE0-D3(BJ)": 7.0, "r²SCAN-D4": -1.9}, {"member": "ReF6 + BCl3 → ReClF5 + BCl2F", "note": "Its own record has doubts.", "ωB97M-V": 78.7, "PW6B95-D3(BJ)": 80.5, "PBE0-D3(BJ)": 85.3, "r²SCAN-D4": 79.7}, {"member": "ReF6 + BH3 → ReHF5 + BH2F", "note": "Its own record has doubts.", "ωB97M-V": 29.6, "PW6B95-D3(BJ)": 23.2, "PBE0-D3(BJ)": 25.3, "r²SCAN-D4": 18.5}, {"member": "ReF6 + CH3CH(CH3)OH → Re(CH3CH(CH3)O)F5 + HF", "note": "Its own record has doubts.", "ωB97M-V": 27.7, "PW6B95-D3(BJ)": 27.4, "PBE0-D3(BJ)": 28.0, "r²SCAN-D4": 17.6}, {"member": "ReF6 + CH3OH → Re(CH3O)F5 + HF", "note": "Its own record has doubts.", "ωB97M-V": 32.7, "PW6B95-D3(BJ)": 32.4, "PBE0-D3(BJ)": 33.0, "r²SCAN-D4": 21.9}, {"member": "ReF6 + H2O2 → Re(OOH)F5 + HF", "note": "Its own record has doubts.", "ωB97M-V": 54.9, "PW6B95-D3(BJ)": 53.2, "PBE0-D3(BJ)": 52.2, "r²SCAN-D4": 35.9}, {"member": "ReF6 + HCOOH → Re(HCOO)F5 + HF", "note": "Its own record has doubts.", "ωB97M-V": 38.6, "PW6B95-D3(BJ)": 39.9, "PBE0-D3(BJ)": 41.0, "r²SCAN-D4": 32.5}, {"member": "ReF6 + HCl → ReClF5 + HF", "note": "Its own record has doubts.", "ωB97M-V": 95.6, "PW6B95-D3(BJ)": 91.9, "PBE0-D3(BJ)": 88.7, "r²SCAN-D4": 80.3}, {"member": "ReF6 + HI → ReF5I + HF", "note": "Its own record has doubts.", "ωB97M-V": 115.7, "PW6B95-D3(BJ)": 104.2, "PBE0-D3(BJ)": 103.1, "r²SCAN-D4": 97.5}, {"member": "ReF6 + HN(CH3)2 → Re(N(CH3)2)F5 + HF", "note": "Its own record has doubts.", "ωB97M-V": 29.9, "PW6B95-D3(BJ)": 29.9, "PBE0-D3(BJ)": 26.9, "r²SCAN-D4": 20.7}, {"member": "ReF6 + N2H4 → Re(NH2NH)F5 + HF", "note": "Its own record has doubts.", "ωB97M-V": 8.8, "PW6B95-D3(BJ)": 2.7, "PBE0-D3(BJ)": 3.9, "r²SCAN-D4": 0.4}, {"member": "ReF6 + Si2Cl6 → Re(SiCl3)F5 + SiCl3F", "note": "Its own record has doubts.", "ωB97M-V": 228.9, "PW6B95-D3(BJ)": 206.6, "PBE0-D3(BJ)": 231.8, "r²SCAN-D4": 218.9}, {"member": "ReF6 + Si2H6 → ReHF5 + SiH3SiH2F", "note": "Its own record has doubts.", "ωB97M-V": 72.8, "PW6B95-D3(BJ)": 65.0, "PBE0-D3(BJ)": 72.6, "r²SCAN-D4": 73.1}, {"member": "ReF6 + SiCl4 → ReClF5 + SiCl3F", "note": "Its own record has doubts.", "ωB97M-V": 119.4, "PW6B95-D3(BJ)": 112.0, "PBE0-D3(BJ)": 122.3, "r²SCAN-D4": 115.5}, {"member": "ReF6 + SiH(CH3)3 → ReHF5 + SiF(CH3)3", "note": "Its own record has doubts.", "ωB97M-V": 33.7, "PW6B95-D3(BJ)": 27.6, "PBE0-D3(BJ)": 33.1, "r²SCAN-D4": 32.3}, {"member": "ReF6 + SiH2Cl2 → ReClF5 + SiH2ClF", "note": "Its own record has doubts.", "ωB97M-V": 102.6, "PW6B95-D3(BJ)": 95.5, "PBE0-D3(BJ)": 105.6, "r²SCAN-D4": 100.3}, {"member": "ReF6 + SiH2Cl2 → ReHF5 + SiHCl2F", "note": "Its own record has doubts.", "ωB97M-V": 78.8, "PW6B95-D3(BJ)": 69.8, "PBE0-D3(BJ)": 74.4, "r²SCAN-D4": 70.3}, {"member": "ReF6 + SiH2I2 → ReF5I + SiH2FI", "note": "Its own record has doubts.", "ωB97M-V": 99.4, "PW6B95-D3(BJ)": 83.4, "PBE0-D3(BJ)": 97.6, "r²SCAN-D4": 94.6}, {"member": "ReF6 + TiCl4 → ReClF5 + TiCl3F", "note": "Its own record has doubts.", "ωB97M-V": 55.3, "PW6B95-D3(BJ)": 50.9, "PBE0-D3(BJ)": 60.2, "r²SCAN-D4": 51.8}, {"member": "ReF6 + Zn(C2H5)2 → Re(C2H5)F5 + Zn(C2H5)F", "note": "Its own record has doubts.", "ωB97M-V": 38.8, "PW6B95-D3(BJ)": 28.3, "PBE0-D3(BJ)": 37.8, "r²SCAN-D4": 23.7}], "agreement": {"margin": 4.0, "all methods": {"on_each_member's_sign": {"agree": 22, "disagree": 1, "too_close_to_tell": 5}, "on_each_pair's_order": {"agree": 334, "disagree": 7, "too_close_to_tell": 37}}, "PW6B95-D3(BJ) against ωB97M-V": {"on_each_member's_sign": {"agree": 24, "disagree": 1, "too_close_to_tell": 3}, "on_each_pair's_order": {"agree": 347, "disagree": 2, "too_close_to_tell": 29}, "mean_difference": -6.38, "mean_absolute_difference_as_percent_of_the_mean_size": 12.6, "mean_absolute_difference_in_changes_between_members_as_percent_of_their_mean_size": 11.0}, "PBE0-D3(BJ) against ωB97M-V": {"on_each_member's_sign": {"agree": 24, "disagree": 0, "too_close_to_tell": 4}, "on_each_pair's_order": {"agree": 350, "disagree": 0, "too_close_to_tell": 28}, "mean_difference": -0.939, "mean_absolute_difference_as_percent_of_the_mean_size": 6.7, "mean_absolute_difference_in_changes_between_members_as_percent_of_their_mean_size": 8.7}, "r²SCAN-D4 against ωB97M-V": {"on_each_member's_sign": {"agree": 23, "disagree": 1, "too_close_to_tell": 4}, "on_each_pair's_order": {"agree": 340, "disagree": 4, "too_close_to_tell": 34}, "mean_difference": -9.44, "mean_absolute_difference_as_percent_of_the_mean_size": 18.2, "mean_absolute_difference_in_changes_between_members_as_percent_of_their_mean_size": 13.5}}}]}